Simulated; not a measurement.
{"formula": "AlW4Se8", "space_group": "F-43m", "property": "magnetic ground state among collinear orders", "method": {"name": "r²SCAN", "program": "dft", "known_error": "On insulators without a U in our tests, it told rightly whether a magnet has a net moment or is an antiferromagnet in 124 of 135, missed measured ordered moments by 0.4 μB on average, and gave an order to 9 of 22 that really have none. Its competing phases and elements may have used any of our builds. Put on one zero, their energies agreed within 0.13 meV per atom in nine of ten, but about one magnetic run in fifty ended in another state."}, "notes": ["The moments are spins alone, and a site's is that within a sphere whose radius is about 0.4 of its atom's shortest bond.", "The values with spin–orbit coupling rest on a further run, with no atom moved and the spins started along c. All the others leave it out.", "With spin–orbit coupling a gap in r²SCAN is usually too narrow, so it needn't be nearer the real one than the gap without."], "caution": "Some of these results are doubtful; see the notes after them.", "structure": {"cell": {"a": 10.236}, "sites": [["Al", "4a", 0, 0, 0], ["W", "16e", 0.4012, 0.4012, 0.4012], ["Se", "16e", 0.1357, 0.1357, 0.1357], ["Se", "16e", 0.6365, 0.6365, 0.6365]], "relaxed_in": "r²SCAN", "starting_structure": "a guess, made by putting other elements into a structure that a learned potential had relaxed, and scaling its cell"}, "values": {"magnetic_order": "ferromagnetic", "kind_of_order_is_decided_in_this_method": true, "net_moment_μB_per_formula_unit": 1.0, "magnetisation_T": 0.043, "site_moments_μB": {"W": [0.17, 0.13]}, "with_spin_orbit": {"sizes_of_spin_moments_μB": {"W": 0.14}, "net_spin_moment_μB_per_formula_unit": 0.89}, "without_it_on_the_same_k_points": {"sizes_of_spin_moments_μB": {"W": 0.16}, "net_spin_moment_μB_per_formula_unit": 1.0}, "list_of_orders": [{"order": "parallel spins", "energy_meV_per_magnetic_atom": 0}, {"order": "spins opposed in all of the W–W pairs at 6.24 Å", "energy_meV_per_magnetic_atom": 1.1}]}, "ground_state": {"method": "r²SCAN", "program": "dft", "energy_above_hull_meV_per_atom": 79}, "notes_on_the_results": {"notes": ["By their coarse meshes of k-points, the list's energies can be several meV off.", "This is the lowest state found from 21 collinear starts. The list's distances and energies, per W, are from rougher runs with fewer k-points, on one structure close to the final one. With the two compared states relaxed and with the full k-points, the best other state lies 1.0 meV per W higher.", "A distortion to a lower symmetry strains the crystal by up to 1.3% and shifts atoms by up to 0.07 Å, which is averaged out in the structure that is given. Before that averaging, 3/4 of W has 6 Se at 2.46 to 2.77 Å and 1/4 has 6 Se (3 at 2.48 and 3 at 2.80 Å).", "In r²SCAN, a gap as narrow as this crystal's is often half the real one, or less."]}}